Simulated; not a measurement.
{"property": "how strain changes a point defect's energies", "host": "rock-salt MgO", "formula": "MgO", "defect": "F on a site of O paired with an interstitial H", "symbol": "F_O–H_i", "method": "Plane-wave PAW DFT, in a supercell of 160 sites with one k-point away from Γ, Gaussian smearing of 0.01 eV and no symmetry, at 0 K and without vibrations, dispersion or spin–orbit coupling. Each charge starts from its own lowest site, structure and spin, which a search of many sites, rebonded shapes and random moves had found in r²SCAN and HSE06, without strain and with an older build. HSE06 relaxed the atoms to 0.005 eV/Å without strain, and to 0.01 at each strain of the series. DD-r²SCAN and r²SCAN each moved the atoms again, without strain. Each method has its own lattice and elastic constants, and its cutoff's middle is 510 eV in HSE06, 570 eV in DD-r²SCAN and 570 eV in r²SCAN. DD-r²SCAN is a dielectric-dependent global hybrid on r²SCAN, whose 33.3% of exact exchange is the inverse of r²SCAN's optical permittivity. G₀W₀ gives only the slope of the host's gap, on r²SCAN's orbitals and lattice and among 6×6×6 k-points. Each relaxed cell was searched for lower electronic states. A strained one starts from the unstrained structure and magnetic order, so another form may come lower under strain. Dipoles come from the stress less the perfect supercell's, averaged over the defect's own symmetry. Charged formation energies have Kumagai and Oba's correction, with r²SCAN's static permittivity and its slope in the strain. Their dipoles take the band edge's own slope, in place of the program's estimated offset.", "known_error": "Against measurements, and as a share of their mean size, HSE06 missed the volumes of 12 dopants in Si, Ge, GaAs and diamond by 20% on average, the pressure shifts of 16 levels in Si, Ge, GaAs and InP by 19%, and the traceless dipoles of 6 defects in Si and diamond by 26%, with every clear sign right. Most of those levels' shifts are largely the band's own. No other host was checked, and so no oxide or nitride.", "definitions": "Strain and stress are positive in tension. The conventional cell's a lies along x and its b in the plane of x and y, and tensors are listed as xx, yy, zz, yz, xz and xy. The elastic dipole is minus the formation energy's slope in the strain, with the atoms' chemical potentials fixed. The relaxation volume is that energy's slope in the pressure, where 1 Å³ is 6.24 meV/GPa. It's the crystal's change of volume at a fixed number of sites. An atom's listed neighbours are only its nearest, and may leave out bonds that are over about a tenth longer. A charged defect's values depend on where its electrons go, and have the Fermi level tied to the valence band's top unless they name the conduction band. Where a strain splits either edge, dipoles and slopes take its mean, while the series takes the highest valence state and the lowest conduction one. Under biaxial strain the crystal is a film on the named plane with a free face, and under uniaxial stress a bar along the named direction with free sides, both by linear elasticity. Slopes are for the printed orientation under each equivalent plane or direction. The series takes at each sign the one that lowers the energy most, as if the defect could turn. Each charge is oriented and turned by itself, so the difference of two charges' printed slopes needn't be a level's.", "notes": ["At the charge +2: In the search this pair lay above its separated parts at every Fermi level, so it isn't bound, and would last only while they can't move."], "host_crystal": {"space_group": "Fm-3m", "a_b_c_Å": {"HSE06": [4.202, 4.202, 4.202], "DD-r²SCAN": [4.166, 4.166, 4.166], "r²SCAN": [4.204, 4.204, 4.204]}, "volume_per_atom_Å3": {"HSE06": 9.27, "DD-r²SCAN": 9.04, "r²SCAN": 9.29}, "bulk_modulus_GPa": {"HSE06": 167, "DD-r²SCAN": 181, "r²SCAN": 167}, "elastic_constants_in_HSE06_GPa": {"C11": 306, "C12": 97, "C44": 155}, "band_gap_eV": {"HSE06": 6.55, "DD-r²SCAN": 8.94, "r²SCAN": 5.69}, "gap_under_pressure_meV_per_GPa": {"HSE06": 64.5, "DD-r²SCAN": 64.7, "r²SCAN": 61.2, "G₀W₀": 73.0}, "dipole_to_add_per_unit_charge_for_the_conduction_band_in_HSE06_eV": [10.8, 10.8, 10.8, 0.0, 0.0, 0.0]}, "states": [{"charge": 2, "net_spin_μB": 0, "structure_in_HSE06": {"point_group_within_0.1_Å": "m", "in_words": "One H lies between the sites, with 1 O at 0.97 Å. One F has 6 Mg at 2.19 to 2.25 Å, and lies on a site of O, which in the perfect crystal has 6 neighbours at a mean 2.10 Å.", "nearest_atoms_Å": ["H 0.27 -1.30 1.30", "F -0.27 1.30 -1.30", "O -0.29 -0.74 0.73", "Mg -0.26 -0.90 -1.40", "Mg -0.26 1.40 0.90", "Mg -2.47 1.33 -1.32", "Mg 1.94 1.34 -1.34", "Mg -0.27 3.54 -1.33", "Mg -0.27 1.33 -3.54"]}, "Bader_charges_and_volumes_in_HSE06": "H +0.50 e and 1.6 Å³; F -0.96 e and 12.4 Å³; the perfect host's Mg +1.74 e and 4.5 Å³; the perfect host's O -1.74 e and 14.1 Å³", "elastic_dipole_eV": {"HSE06": [8.5, 8.8, 8.8, 1.8, -1.8, 1.8], "DD-r²SCAN": [8.4, 8.7, 8.7, 1.9, -1.8, 1.8], "r²SCAN": [8.6, 8.9, 8.9, 1.8, -1.8, 1.8]}, "relaxation_volume_Å3": {"HSE06": 8.3, "DD-r²SCAN": 7.6, "r²SCAN": 8.5}, "relaxation_volume_with_the_Fermi_level_at_the_conduction_band_Å3": {"HSE06": 29.0, "DD-r²SCAN": 28.4, "r²SCAN": 28.1}, "slopes_of_the_formation_energy": {"meV_per_%_of_biaxial_strain": {"(0 0 1), (0 1 0)": {"HSE06": -117, "DD-r²SCAN": -119, "r²SCAN": -121}, "(1 0 0)": {"HSE06": -122, "DD-r²SCAN": -124, "r²SCAN": -126}}, "meV_per_%_of_strain_under_uniaxial_stress": {"[1 1 0], [1 0 -1]": {"HSE06": -74, "DD-r²SCAN": -75, "r²SCAN": -76}, "[1 -1 0], [1 0 1]": {"HSE06": -37, "DD-r²SCAN": -36, "r²SCAN": -39}, "[0 1 1]": {"HSE06": -77, "DD-r²SCAN": -78, "r²SCAN": -79}, "[0 1 -1]": {"HSE06": -39, "DD-r²SCAN": -39, "r²SCAN": -41}}}}, {"charge": 0, "net_spin_μB": 0, "structure_in_HSE06": {"point_group_within_0.1_Å": "3m", "in_words": "One F has 1 H at 1.89 Å and 3 Mg at 1.90 Å, and lies 0.76 Å from a site of O, which in the perfect crystal has 6 neighbours at a mean 2.10 Å. One H lies between the sites, with 3 Mg at 1.76 to 1.77 Å and 1 F at 1.89 Å.", "nearest_atoms_Å": ["F 0.55 0.55 -0.55", "H -0.55 -0.55 0.55", "Mg 0.07 -2.08 -0.07", "Mg -2.08 0.07 -0.07", "Mg 0.07 0.07 2.08", "Mg 2.35 0.13 -0.13", "Mg 0.13 2.35 -0.13", "Mg 0.13 0.13 -2.35"]}, "Bader_charges_and_volumes_in_HSE06": "F -0.96 e and 10.7 Å³; H -0.78 e and 6.7 Å³", "elastic_dipole_eV": {"HSE06": [11.7, 11.7, 11.7, -3.3, -3.3, 3.3], "DD-r²SCAN": [12.2, 12.2, 12.2, -3.6, -3.6, 3.6], "r²SCAN": [11.6, 11.6, 11.6, -3.4, -3.4, 3.4]}, "relaxation_volume_Å3": {"HSE06": 11.2, "DD-r²SCAN": 10.8, "r²SCAN": 11.1}, "slopes_of_the_formation_energy": {"meV_per_%_of_biaxial_strain": {"(0 0 1), (0 1 0), (1 0 0)": {"HSE06": -159, "DD-r²SCAN": -171, "r²SCAN": -160}}, "meV_per_%_of_strain_under_uniaxial_stress": {"[1 1 0], [1 0 -1], [0 1 -1]": {"HSE06": -111, "DD-r²SCAN": -118, "r²SCAN": -112}, "[1 -1 0], [0 1 1], [1 0 1]": {"HSE06": -41, "DD-r²SCAN": -42, "r²SCAN": -40}}}}], "levels": [{"transition": "(+2/0)", "above_the_valence_band_eV": {"HSE06": 3.72, "DD-r²SCAN": 4.85, "r²SCAN": 2.88}, "growth_of_its_distance_from_the_valence_band_meV_per_GPa": {"HSE06": 9, "DD-r²SCAN": 10, "r²SCAN": 8}, "growth_of_its_distance_from_the_conduction_band_meV_per_GPa": {"HSE06": 56, "DD-r²SCAN": 55, "r²SCAN": 53}}], "agreement_of_the_methods": "Each of the defect's volumes and slopes has 3 methods. Of the 14 that aren't close to zero, they agree on every sign, and their range is a median 4% of the largest size. They agree on the order of the charges' volumes.", "series_in_HSE06": {"hydrostatic_pressure": {"volume_change_%": [-1.5, 0.0, 1.5], "pressure_GPa": [2.59, 0.0, -2.42], "band_gap_eV": [6.718, 6.554, 6.395], "charge_+2": {"change_in_formation_energy_meV": [129, 0, -128], "the_same_at_the_conduction_band_meV": [456, 0, -447], "mean_distance_from_H_to_its_1_nearest_O_Å": [0.966, 0.966, 0.966], "mean_distance_from_F_to_its_6_nearest_Mg_Å": [2.203, 2.217, 2.23]}, "charge_0": {"change_in_formation_energy_meV": [176, 0, -173], "mean_distance_from_F_to_its_1_nearest_H_Å": [1.877, 1.889, 1.901], "mean_distance_from_H_to_its_3_nearest_Mg_Å": [1.754, 1.766, 1.777]}, "(+2/0)_above_the_valence_band_eV": [3.743, 3.719, 3.696]}, "biaxial_strain_on_(0 0 1)_unless_another_is_named": {"strain_%": [-2.0, -1.0, 0.0, 1.0, 2.0], "stress_GPa": [-7.76, -3.63, 0.0, 3.2, 6.02], "volume_change_per_unit_strain": 1.36, "band_gap_eV": [6.792, 6.671, 6.554, 6.392, 6.232], "rise_of_the_valence_top_beyond_its_mean_slope_meV": [51, 29, 0, 15, 28], "charge_+2": {"plane": ["(0 0 1)", "(0 0 1)", null, "(1 0 0)", "(1 0 0)"], "change_in_formation_energy_meV": [315, 168, 0, -96, -208], "the_same_at_the_conduction_band_meV": [790, 401, 0, -421, -852], "mean_distance_from_H_to_its_1_nearest_O_Å": [0.966, 0.966, 0.966, 0.966, 0.966], "mean_distance_from_F_to_its_6_nearest_Mg_Å": [2.194, 2.205, 2.217, 2.23, 2.243]}, "charge_0": {"change_in_formation_energy_meV": [272, 148, 0, -168, -352], "mean_distance_from_F_to_its_1_nearest_H_Å": [1.87, 1.879, 1.889, 1.9, 1.91], "mean_distance_from_H_to_its_3_nearest_Mg_Å": [1.749, 1.756, 1.766, 1.777, 1.791]}, "(+2/0)_above_the_valence_band_eV": [3.698, 3.709, 3.719, 3.683, 3.646]}, "uniaxial_stress_along_[1 1 0]_unless_another_is_named": {"strain_%": [-1.0, 0.0, 1.0], "stress_GPa": [-3.36, 0.0, 3.15], "volume_change_per_unit_strain": 0.65, "band_gap_eV": [6.59, 6.554, 6.438], "rise_of_the_valence_top_beyond_its_mean_slope_meV": [33, 0, 45], "charge_+2": {"direction": ["[1 -1 0]", null, "[0 1 1]"], "change_in_formation_energy_meV": [101, 0, 9], "the_same_at_the_conduction_band_meV": [172, 0, -224], "mean_distance_from_H_to_its_1_nearest_O_Å": [0.966, 0.966, 0.966], "mean_distance_from_F_to_its_6_nearest_Mg_Å": [2.211, 2.217, 2.223]}, "charge_0": {"direction": ["[1 -1 0]", null, "[1 1 0]"], "change_in_formation_energy_meV": [39, 0, -114], "mean_distance_from_F_to_its_1_nearest_H_Å": [1.883, 1.889, 1.892], "mean_distance_from_H_to_its_3_nearest_Mg_Å": [1.758, 1.766, 1.769]}, "(+2/0)_above_the_valence_band_eV": [3.688, 3.719, 3.657]}}, "run_times": ["HSE06 relaxation and search for lower states of the perfect supercell, in the DFT code (160 atoms): 27 s on one H100.", "HSE06 relaxation and search for lower states, in the DFT code, 2 runs (161 atoms): 24 to 30 s each on one H200.", "HSE06 relaxations and searches for lower states under strain of the perfect supercell, in the DFT code, 2 runs (160 atoms): 40 to 42 s each on one H100.", "HSE06 relaxations and searches for lower states under strain of the perfect supercell, in the DFT code, 4 runs (160 atoms): 38 to 85 s each on one H200.", "HSE06 relaxations and searches for lower states under strain, in the DFT code, 2 runs (161 atoms): 161 to 213 s each on one H200.", "DD-r²SCAN relaxation and search for lower states of the perfect supercell, in the DFT code (160 atoms): 33 s on one H200.", "DD-r²SCAN relaxation and search for lower states, in the DFT code, 2 runs (161 atoms): 35 to 45 s each on one H200.", "r²SCAN relaxation and search for lower states of the perfect supercell, in the DFT code (160 atoms): 104 s on 8 vCPUs (AMD EPYC).", "r²SCAN relaxation and search for lower states, in the DFT code, 2 runs (161 atoms): 96 to 98 s each on 8 vCPUs (AMD EPYC)."]}